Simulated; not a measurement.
{"reaction": "NiCl2 + CH3OH → Ni(CH3O)Cl + HCl", "what": "Protolysis in the gas: the CH3O of CH3OH takes the place of Cl on Ni, and that leaves with its H.", "about": "One reaction of two uncharged molecules in the gas. The first is a precursor for atomic layer or chemical vapour deposition, a fragment of one or the product of its earlier exchanges, and the other a co-reactant, etchant, by-product or radical that it may meet. Such reactions run where doses overlap, and are only analogues of those on a surface. The reaction was listed by rule, so the same pair may react faster in another way, and its molecules may never have been made. Each is taken as a monomer, though some, such as BH3 and many of Al's, dimerise. Formulas show which atoms are joined, and no multiple bonds.", "method": {"program": "PySCF 2.15.1, in Gaussian basis sets with density fitting. Elements beyond Kr have scalar-relativistic core potentials, and lighter ones no relativity.", "search": "The learned potential OrbMol-v2 searched each molecule's shapes, conformers and spins. It sought the path from random guesses with the bonds half made, and by drawing the free molecules together, and followed each saddle down on both sides. Isomers of one complex are taken to interconvert freely.", "structures": "The lowest few forms of each molecule and the lowest path's saddles were relaxed in ωB97X-D3(BJ), in def2-TZVP with def2-SVP on C and H. So were that path's intermediates, and the reactants' complex and the deepest one where the potential binds them by over 34 kJ/mol, in one whole spin. That functional also gave the harmonic vibrations (by finite differences), the dipoles, the Mayer bond orders and the Hirshfeld charges, whose free atoms are spherical, spin-restricted Hartree–Fock ones.", "energies": "Single points on those structures in def2-TZVPD, with no counterpoise correction. ωB97M-V is the main method, and each molecule has the spin that is lowest in it. Open shells are unrestricted, and so is a singlet saddle, pair's complex or molecule with a partly filled d shell, where ωB97X-D3(BJ) finds that lower. Those states were tested for stability only in that functional, from which the others start. The d⁰ molecules of Cr, Ru and Os were tested too, unless a doubt says otherwise, but are taken as open shells only where all four functionals prefer that by 8 kJ/mol or more, since exact exchange favours it. Other singlet molecules are restricted and untested. r²SCAN has no exact exchange, and usually puts barriers too low. Spin–orbit coupling is left out, but for the levels of free O, OH and halogen atoms, which are from separate first-order PBE0 runs in our DFT code.", "CCSD(T)": "On restricted Hartree–Fock orbitals with a frozen core, in def2-TZVPP, plus MP2's change on going to def2-QZVPP. It isn't extrapolated to a complete basis. Transition metals' outer s and p shells, and the d shells of Ga to Br and In to I, are correlated in these valence bases with no counterpoise correction, which overbinds their saddles and complexes (by up to 26 kJ/mol, or 39%, in a few tests in MP2).", "thermal_terms": "Ideal gases at 1 bar, of rigid rotors with unscaled harmonic vibrations, each in one conformer. The entropy of modes under about 100 cm⁻¹ is damped by Grimme's formula. All the methods share these terms.", "rates": "Transition-state theory from the free reactants over each saddle, with Eckart's tunnelling. That is in series with their meeting, as hard spheres 5 Å across, and with the products' parting, by detailed balance with such a meeting (or for a single product, with its falling apart at kT/h). They're forward rates, in the limit of high pressure, with any complex in a steady state. An error of 10 kJ/mol changes one eightfold at 300 °C. The shared entropies' error can be tenfold too, and isn't in the spread."}, "known_errors": ["Against measurements on small molecules, ωB97M-V missed three of our five marks. Its reaction enthalpies are off by 7 kJ/mol on average (8%) in 27 cases with no transition metal, which passed, and by 20 (24%) in 14 with one, which missed. Its 16 rates of abstraction are off threefold on average, which passed. Its 12 other rates are off twentyfold, and their changes between like cases by 106%, which missed. The worst are its only two of transition metals: Ti(NMe2)4 with NH3 is ten million times too slow, for no known reason, and Fe(CO)4 with H2, which changes spin, 20,000 times too fast. Its 20 activation energies are off by 7 kJ/mol (42%), which missed. In that order CCSD(T), which lacks that Ti case, is off by 6%, 16%, elevenfold, eightfold and 21%. Four more cases have no calculated rate. Nearly all the rates are of silanes and germanes, and none is of Mo, W, Ru, Rh or Ir, nor of an exchange between centres, a silylation, an addition to an oxo or a transfer of O.", "In 47 random cases with a rate, most of them small, a separate search from other random starts gave one over ten times higher in 1 (2%), by 300,000 times, and over ten times lower in 2.", "DFT refines only the potential's lowest saddle for a stage, unless that fails. "], "molecules": {"NiCl2": {"spin": "triplet", "reacting_bonds": ["Ni–Cl 2.07 Å, order 1.15"], "charges_e": ["Ni +0.41"], "dipole_D": 0.01, "symmetry_number": 2}, "CH3OH": {"spin": "singlet", "reacting_bonds": ["H–O 0.96 Å, order 0.98"], "dipole_D": 1.78, "symmetry_number": 1}, "Ni(CH3O)Cl": {"spin": "triplet", "reacting_bonds": ["Ni–O 1.70 Å, order 1.08"], "charges_e": ["Ni +0.40"], "dipole_D": 3.22, "symmetry_number": 1}, "HCl": {"spin": "singlet", "reacting_bonds": ["H–Cl 1.28 Å, order 0.99"], "dipole_D": 1.26, "symmetry_number": 1}}, "reaction_enthalpy_at_298_K_kJ_mol": {"ωB97M-V": 56.5, "PW6B95-D3(BJ)": 52.3, "PBE0-D3(BJ)": 53.9, "r²SCAN-D4": 45.5, "CCSD(T)": 51.9, "range": "11.0 kJ/mol, 21% of their mean size", "signs": "agree"}, "of_which_zero_point_kJ_mol": -12.0, "reaction_entropy_at_298_K_J_mol_K": 11.3, "ωB97M-V_reaction_free_energy_at_1_bar_kJ_mol": {"100 °C": 52.5, "200 °C": 51.7, "300 °C": 50.7, "400 °C": 49.8}, "paths": [{"whole_spin": "triplet", "tries": 64, "path": "The lowest found. A lower one may exist.", "stages": [{"no_barrier": "On the potential the free products can fall together into the reactants' complex with no barrier. ωB97X-D3(BJ) single points at 21 places on that approach, from +2 to -166 kJ/mol over those molecules in their lowest spins, show none over 4 kJ/mol, though one between two of them wouldn't show, and that functional and basis tend to bind more than ωB97M-V does."}], "lowest_complexes_found": [{"what": "the reactants' complex", "enthalpy_over_the_free_reactants_at_298_K_kJ_mol": {"ωB97M-V": -94.8, "PW6B95-D3(BJ)": -87.4, "PBE0-D3(BJ)": -90.4, "r²SCAN-D4": -89.8, "range": "7.4 kJ/mol, 8% of their mean size", "signs": "agree"}, "entropy_at_298_K_J_mol_K": -124.9, "parting": ["Ni–Cl 2.14 Å, order 0.96", "H–O 0.97 Å, order 0.94"], "forming": ["Ni–O 2.02 Å, order 0.35", "H–Cl 2.74 Å, order 0.03"], "charge_on_the_first_reactants_atoms_e": -0.23, "spin_on_them": 1.94}]}], "rates": {"no_saddle": "The methods enter only by the reaction's free energy, so their agreement says nothing of the rate's error.", "°C": [100, 200, 300, 400], "log10_rate_constant_cm3_per_molecule_and_s": {"ωB97M-V": [-16.7, -15.0, -13.9, -13.1], "PW6B95-D3(BJ)": [-16.1, -14.6, -13.5, -12.8], "PBE0-D3(BJ)": [-16.4, -14.7, -13.7, -12.9], "r²SCAN-D4": [-15.2, -13.8, -12.9, -12.3], "CCSD(T)": [-16.1, -14.5, -13.5, -12.8], "range": [1.5, 1.2, 1.0, 0.8]}, "ωB97M-V_log10_chance_per_collision": [-7.4, -5.7, -4.6, -3.9], "ωB97M-V_limited_at_300_°C_by": "the products' parting, so this is only a ceiling, and the need to line up can make the real rate far lower"}, "doubts": ["Some of these results are doubtful; see the notes after them."], "notes_on_the_results": {"doubts": ["CCSD(T) is unsure for Ni(CH3O)Cl, whose T1 diagnostic is 0.076."]}, "run_times": ["search over shapes, conformers and spins, with the learned potential OrbMol-v2, 4 runs (2 to 7 atoms): 10 to 28 s each on 4 vCPUs (AMD EPYC, Intel Xeon).", "ωB97X-D3(BJ) relaxations and vibrations, and single points in four functionals, in PySCF, 2 runs (3 to 7 atoms): 596 to 1,181 s each on 16 vCPUs (AMD EPYC).", "ωB97X-D3(BJ) relaxations and vibrations, and single points in four functionals, in PySCF, 2 runs (2 to 6 atoms): 8 to 31 s each on 4 vCPUs (AMD EPYC).", "search for a reaction's path, with the learned potential OrbMol-v2 (9 atoms): 103 s on 16 vCPUs (AMD EPYC).", "ωB97X-D3(BJ) single points along a path, in PySCF (9 atoms): 1,334 s on 8 vCPUs (AMD EPYC).", "ωB97X-D3(BJ) relaxation of a complex, its vibrations, and single points in four functionals, in PySCF (9 atoms): 1,174 s on 8 vCPUs (Intel Xeon).", "CCSD(T) in a triple-zeta basis, and MP2 in that and a quadruple-zeta one, in PySCF, 2 runs (3 to 7 atoms): 410 to 4,438 s each on 8 vCPUs (AMD EPYC, Intel Xeon).", "CCSD(T) in a triple-zeta basis, and MP2 in that and a quadruple-zeta one, in PySCF, 2 runs (2 to 6 atoms): 4 to 21 s each on 4 vCPUs (AMD EPYC)."]}